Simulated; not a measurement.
{"formula": "Y10Mg3Ni", "space_group": "P6_3/mmc", "property": "orbital make-up of the electronic states", "method": {"name": "r²SCAN, with Löwdin's projections of the states", "program": "our DFT code", "known_error": "In our tests on 61 crystals, our DFT code and VASP agreed within 0.05 eV on a centre and 1 point on a share nine times in ten, but another choice of orbitals often changes a share by 10 to 60% of itself, and typically moves a centre by 0.1 eV, or by 0.3 for an early metal's d and 0.7 for a metal's p."}, "notes": ["Our DFT code projects the states on free atoms' orbitals, made orthogonal by Löwdin's method, and our own script averages over energy, so counts and shares are approximate.", "A shell's centre is the mean energy of the middle 80% of its filled states, over all its element's atoms, and its marks are the means around their 10% and 90% points. Its count includes its share of the bonds, so a formally empty shell has one too.", "Energies are from the Fermi level, and states are counted down to −12 eV, or −17 for Y 4d. A shell may have gaps between its marks, so its centre is a mean and needn't be a level. Weight in a distant band can pull a mark far out, and the centre too.", "Densities of states are of both spins, and are converged to about 5%, except beside narrow peaks and in dips. Those at the Fermi level are averaged over about 0.1 eV, so beside a steep edge they take in its tail.", "The rest of the states lies in shells that aren't named, such as most elements' outer s, or in no orbital, as between the atoms. Most metals' empty p shells aren't projected on, so their neighbours' counts and shares take in part of that weight.", "The d shell of Y is wide enough to take in part of the neighbours' states, so its weight in the filled states and at the Fermi level can be too high."], "values": {"filled_shells": {"Y 4d": {"electrons_per_atom": 2.1, "centre_eV": -1.04, "lower_mark_eV": -2.6, "upper_mark_eV": -0.2}, "Ni 3d": {"electrons_per_atom": 8.8, "centre_eV": -2.22, "lower_mark_eV": -2.5, "upper_mark_eV": -1.6}}, "states_at_the_fermi_level_per_eV_per_atom": 1.03, "mean_states_per_eV_per_atom_in_ranges_from_the_fermi_level": {"−1.5 to 0 eV": 0.95, "−0.3 to 0 eV": 1.12, "0 to 0.3 eV": 0.92, "0 to 1.5 eV": 1.17}, "shares_at_the_fermi_level_percent": {"Y 4d": 75, "Ni 3d": 1, "the rest": 24}, "states_at_the_fermi_level_per_eV_per_atom_of_its_element": {"Y 4d": 1.09, "Ni 3d": 0.11}}, "structure": {"cell": {"a": 9.799, "c": 9.902}, "sites": [["Y", "2a", 0, 0, 0], ["Y", "6h", 0.5443, 0.0886, 0.25], ["Y", "12k", 0.2124, 0.4248, 0.0634], ["Mg", "6h", 0.8878, 0.7756, 0.25], ["Ni", "2c", "1/3", "2/3", 0.25]], "relaxed_in": "r²SCAN", "starting_structure": "a guess, made by putting other elements into another crystal's structure, and relaxing or resizing it with learned potentials"}, "ground_state": {"method": "r²SCAN", "program": "our DFT code", "energy_above_hull_meV_per_atom": 19, "magnetic_order": "none"}, "notes_on_the_results": {"notes": ["Within 1.5 eV of the Fermi level the density of states, per eV and atom and averaged over about 0.1 eV, is highest (1.64) at +1.35 eV. Within 1.5 eV of the Fermi level it is lowest (0.60) at −1.30 eV."]}, "run_times": {"this_property": ["Our DFT code, r²SCAN single point with density of states (28 atoms, 100 k-points, 448-point k-mesh for the density of states): 2.3 min on 16 vCPUs (Intel Xeon)."]}}